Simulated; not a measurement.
{"formula": "Ba(AsF6)2", "space_group": "P1", "property": "Bader charges", "method": {"name": "r²SCAN+rVV10, with Bader's analysis of the density", "program": "our DFT code", "known_error": "In our tests on over 100 crystals, our DFT code's and VASP's mean charges of an element differed by 0.01 e in the median, and by about 0.3 e at most, in perchlorates, where our DFT code's match a calculation with all the electrons."}, "notes": ["Sites are numbered by element in the order of the structure's list, and are given only where an element's atoms differ by 0.05 e or more.", "A Bader charge is not an oxidation state: in a salt it's usually smaller, and in an alloy it also counts how the atoms share the space.", "Our own script averages the atoms' charges, and gives any maximum of the density on a bond between two like atoms of a non-metal or metalloid to those atoms.", "The remaining notes are on the crystal's structure and ground state.", "The gap of a halide in r²SCAN+rVV10 is typically 25 to 35% too narrow, by our tests."], "values": {"mean_charges_e": {"Ba": 1.79, "As": 3.25, "F": -0.69}, "charges_of_unlike_sites_e": {"F1": -0.73, "F2": -0.68, "F3": -0.69, "F4": -0.66, "F5": -0.73, "F6": -0.65, "F7": -0.73, "F8": -0.65, "F9": -0.73, "F10": -0.7, "F11": -0.64, "F12": -0.7}, "mean_basin_volumes_Å3": {"Ba": 23.0, "As": 5.1, "F": 14.1}}, "structure": {"cell": {"a": 4.907, "b": 5.307, "c": 9.556, "alpha": 76.6, "beta": 74.54, "gamma": 62.52}, "sites": [["Ba", "1a", 0, 0, 0], ["As", "1a", 0.4859, 0.5433, 0.2646], ["As", "1a", 0.9002, 0.6747, 0.7371], ["F", "1a", 0.0508, 0.512, 0.9065], ["F", "1a", 0.1001, 0.8836, 0.7138], ["F", "1a", 0.0845, 0.7476, 0.2861], ["F", "1a", 0.2105, 0.407, 0.652], ["F", "1a", 0.4546, 0.4612, 0.0965], ["F", "1a", 0.4509, 0.2412, 0.3538], ["F", "1a", 0.5191, 0.8523, 0.1496], ["F", "1a", 0.5228, 0.6446, 0.4104], ["F", "1a", 0.5892, 0.9331, 0.8489], ["F", "1a", 0.6913, 0.4653, 0.7942], ["F", "1a", 0.7356, 0.8453, 0.5885], ["F", "1a", 0.8889, 0.3548, 0.2093]], "relaxed_in": "r²SCAN+rVV10", "starting_structure": "a guess, made by putting other elements into another crystal's structure, and relaxing or resizing it with learned potentials"}, "ground_state": {"method": "r²SCAN+rVV10", "program": "our DFT code", "energy_above_hull_meV_per_atom": 0, "magnetic_order": "none"}, "notes_on_the_results": {"notes": ["The basins leave out 4% of the cell, where the density is under 0.001 electrons per bohr³."]}, "run_times": {"this_property": ["Our DFT code, r²SCAN+rVV10 single point with Bader charges (15 atoms, 192 k-points): 37 s on 16 vCPUs (AMD EPYC)."]}}